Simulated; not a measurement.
{"material": "R-3m CuGaO₂(01-12) on Fd-3m MgAl₂O₄(100)", "family": "junctions of semiconductors and insulators", "design": {"substrate": "MgAl2O4", "film": "CuGaO2", "fit": 1}, "method": "One abrupt interface between two stoichiometric slabs in vacuum, at 0 K, with the film strained to the substrate. Indices are on the axes of each space group's standard setting. Each crystal was relaxed beforehand in r²SCAN+rVV10 in VASP. The learned potential PET-MAD ranked its faces and endings, and with D3 chose the arrangement, and but for magnetic metals and some other magnets set the film's thinning and inner displacements and each slab's far face, which DFT holds as they are. r²SCAN+rVV10 in our DFT code (PAW, 480 eV, dipole correction) relaxed up to 6 Å on each side of the interface, and the same atoms of each slab alone, for up to three pairs of endings. The values are those of the pair with the highest work of separation less the cost of its two cuts, which is the potential's less what the bare slabs gain in DFT. Band edges are those of the unstrained bulk crystals in HSE06, plus any spin–orbit shift from r²SCAN in VASP, lined up by the atoms' potentials in each slab's middle, and followed to the interface along any field there.", "check_against_measurements": {"summary": "The valence offsets were compared with published measurements on 103 pairs, whatever face was measured, and the conduction offsets on 40, many of them derived from measured gaps. They were 0.91 and 0.93 eV off (root mean square). Half of the valence offsets were within 0.38 eV, but 19 missed by over 1 eV, and the worst by 3.9 eV. Sorted afterwards, those with a face that is said to be made neutral by a partly filled plane, or with a warning of a field, did no better than predicting no change, and those with a gap of over 6 eV were about 1.2 eV off. The work and the dipole are unchecked. About a fifth of the library was added after this comparison: most of its magnets, ordered alloys and semimetals, every crystal of over 24 atoms, and those with Pr, Nd or a noble gas.", "properties": {"valence offset": {"bar": "missed, with a mean error in a change of 0.92 eV, against a bar of 0.35 and 1.76 for predicting no change", "least_change_taken_as_resolved": "0.95 eV"}, "conduction offset": {"bar": "missed, with a mean error in a change of 0.70 eV, against a bar of 0.35 and 1.42 for predicting no change", "least_change_taken_as_resolved": "0.95 eV"}}}, "known_limit": "Our DFT code often warns that a k-mesh, which is shifted off Γ, lacks the crystal's symmetry. For 107 bulk crystals with that warning, the HSE06 gaps were within 0.1 eV of VASP's. Its effect on the slabs is untested.", "warnings": ["Nothing tests how far the two crystals would react in time, or whether this interface could be grown. Other faces, endings or oxygen contents can give very different values."], "caution": "Some of these results are doubtful; see the notes after them.", "substrate": {"formula": "MgAl2O4", "space_group": "Fd-3m", "lattice_lengths_A": [8.062, 8.062, 8.062], "face": "(100)", "cells_in_the_ending": 1, "outer_planes_before_relaxing": "AlO₂, Mg at 1.1 Å, Al₂O₄ at 2.1 Å (the cut goes through a plane of Al₂O₄, and leaves it partly filled, with AlO₂)", "on_the_relaxed_bare_face": "each element's outermost atom lies at a depth of 0.0 Å for O, 1.0 Å for Al and 1.2 Å for Mg", "hse06_gap_eV": 7.27, "r2scan_rvv10_gap_without_spin_orbit_coupling_eV": 6.22, "spin_orbit_coupling_included": false, "bare_ionisation_energy_eV": 8.99, "bare_electron_affinity_eV": 1.72}, "film": {"formula": "CuGaO2", "space_group": "R-3m", "lattice_lengths_A": [2.96, 2.96, 17.18], "face": "(01-12)", "cells_in_the_ending": 1, "outer_planes_before_relaxing": "O, CuGa at 0.5 Å, O at 1.1 Å, O at 2.5 Å", "on_the_relaxed_bare_face": "each element's outermost atom lies at a depth of 0.0 Å for O, 0.7 Å for Cu and 0.7 Å for Ga", "note": "The lattice lengths are the unstrained crystal's, and the bare levels the strained film's.", "hse06_gap_eV": 2.44, "r2scan_rvv10_gap_without_spin_orbit_coupling_eV": 1.27, "spin_orbit_coupling_included": true, "bare_ionisation_energy_eV": 6.33, "bare_electron_affinity_eV": 3.89}, "fit": "2 cells of CuGaO₂(01-12) on 1 of MgAl₂O₄(100), with [01-1-1] along [011], in 32.5 Å² and 135 atoms; the film is strained by −3.7% and −4.6% in the plane and +4.7% along its normal", "values": {"valence_offset_eV": 2.31, "conduction_offset_eV": -2.52, "work_of_separation_J_per_m2": 1.36, "shortest_distance_across_A": 1.88, "interface_dipole_eV": -0.35, "alignment": "straddling (type I), with the lower conduction edge in CuGaO₂ and the higher valence edge in CuGaO₂"}, "standard_errors": {}, "definitions": {"valence_offset_eV": "The film's valence edge less the substrate's.", "conduction_offset_eV": "The film's conduction edge less the substrate's.", "work_of_separation_J_per_m2": "The energy to part the interface into two relaxed slabs, with the film still strained.", "shortest_distance_across_A": "The shortest distance between an atom of the substrate and one of the film.", "interface_dipole_eV": "How far joining raises the film's levels against the substrate's, from where a common vacuum level puts them."}, "search": ["the learned potential PET-MAD, with D3's dispersion, relaxed 32 placings, and has a work of separation of 1.40 J/m² for this one", "MgAl₂O₄ ends, before relaxing and in one cell of its face, in AlO₂, Mg at 1.1 Å, Al₂O₄ at 2.1 Å (the cut goes through a plane of Al₂O₄, and leaves it partly filled, with AlO₂)", "CuGaO₂ ends, before relaxing and in one cell of its face, in O, CuGa at 0.5 Å, O at 1.1 Å, O at 2.5 Å"], "other_endings": [], "bonding": "shortest distance across 1.88 Å (O–Al, the film's atom first); contacts within 1.17 times their covalent radii and 0.7 Å of both atoms' shortest: O–Al 3.1 per nm² at 1.88 Å, Ga–O 6.2 per nm² at 1.92 Å, O–Mg 3.1 per nm² at 1.93 Å, Cu–Al 3.1 per nm² at 2.41 Å", "structure": {"cell_A": [[5.7, 0.0, 0.0], [0.0, 5.7, 0.0], [0.0, 0.0, 56.0]], "symbols": "O Al O Mg O O Al Al O O Mg O O Al Al O O Mg O O Al Al O O Mg O O Al Al O O Mg O O Al Al O O Mg O O Al Al O O Mg O O Al Al O O Mg O O Al Al O O Mg O Al O O Cu Ga O O Cu Ga O O Cu Ga O O Cu Ga O O Cu Ga O O Cu Ga O O Cu Ga O O Cu Ga O O Cu Ga O O Cu Ga O O Cu Ga O O Cu Ga O O Cu Ga O O Cu Ga O O Cu Ga O O Cu Ga O O Cu Ga O O Cu Ga O", "substrate_atoms": 63, "positions_from_the_learned_potential_A": [[1.28, 3.2, 7.36], [5.66, 3.94, 7.99], [4.09, 4.57, 7.91], [2.75, 3.1, 8.53], [5.61, 1.12, 9.61], [0.09, 4.37, 9.74], [4.18, 5.61, 9.64], [1.35, 0.05, 9.97], [2.71, 4.44, 9.98], [2.79, 1.27, 9.71], [0.01, 2.7, 10.78], [1.56, 0.08, 11.77], [4.09, 0.01, 11.65], [2.87, 1.45, 11.8], [2.83, 4.28, 11.82], [4.12, 2.85, 11.9], [1.57, 2.84, 11.92], [5.64, 5.7, 12.82], [2.85, 4.12, 13.71], [2.85, 1.58, 13.71], [1.43, 2.85, 13.82], [4.28, 2.85, 13.82], [0.0, 1.58, 13.93], [5.7, 4.12, 13.93], [2.85, -0.0, 14.83], [4.43, 2.85, 15.73], [1.27, 2.85, 15.73], [-0.0, 4.28, 15.84], [-0.0, 1.43, 15.84], [1.27, -0.0, 15.94], [4.43, -0.0, 15.94], [2.85, 2.85, 16.84], [5.7, 1.27, 17.74], [5.7, 4.43, 17.74], [4.28, -0.0, 17.85], [1.43, -0.0, 17.85], [2.85, 4.43, 17.96], [2.85, 1.27, 17.96], [5.7, 2.85, 18.86], [1.58, -0.0, 19.76], [4.12, -0.0, 19.76], [2.85, 1.43, 19.87], [2.85, 4.28, 19.87], [4.12, 2.85, 19.98], [1.58, 2.85, 19.98], [5.7, 0.01, 20.89], [2.85, 4.11, 21.76], [2.85, 1.58, 21.78], [1.42, 2.86, 21.87], [4.29, 2.85, 21.86], [0.02, 1.6, 21.99], [0.01, 4.12, 21.99], [2.92, 5.68, 22.86], [4.4, 2.85, 23.8], [1.26, 2.88, 23.78], [5.64, 4.29, 23.92], [5.67, 1.43, 23.91], [1.4, 0.06, 24.08], [4.52, 0.03, 23.88], [2.81, 2.63, 24.81], [0.12, 4.33, 25.83], [1.26, 5.7, 25.86], [0.14, 1.4, 25.85], [4.48, 2.88, 48.64], [0.48, 2.87, 47.94], [3.52, 1.45, 47.91], [2.23, 0.02, 47.4], [3.94, 1.45, 46.0], [5.64, 1.45, 45.37], [2.76, 2.88, 45.43], [1.65, 1.45, 44.77], [3.4, 2.87, 43.46], [5.08, 2.88, 42.86], [2.24, 1.45, 42.86], [1.08, 0.03, 42.26], [2.7, 1.45, 40.89], [4.38, 1.45, 40.28], [1.54, 2.88, 40.29], [0.38, 1.46, 39.69], [2.0, 2.87, 38.32], [3.69, 2.88, 37.71], [0.84, 1.45, 37.72], [5.38, 0.03, 37.11], [1.3, 1.45, 35.75], [2.99, 1.45, 35.14], [0.14, 2.88, 35.14], [4.68, 1.46, 34.54], [0.6, 2.87, 33.18], [2.29, 2.88, 32.57], [5.14, 1.45, 32.57], [3.99, 0.03, 31.95], [0.07, 1.45, 30.68], [1.83, 1.54, 30.15], [4.64, 2.88, 29.96], [3.48, 1.45, 29.36], [5.42, 2.89, 28.17], [1.55, 2.88, 27.67], [4.49, 1.46, 27.22], [2.96, 0.02, 26.67], [4.48, 0.03, 48.64], [0.48, 0.02, 47.94], [3.52, 4.3, 47.91], [2.23, 2.87, 47.4], [3.94, 4.3, 46.0], [5.64, 4.3, 45.37], [2.76, 0.03, 45.43], [1.65, 4.3, 44.77], [3.4, 0.02, 43.46], [5.08, 0.03, 42.86], [2.24, 4.3, 42.86], [1.08, 2.88, 42.26], [2.7, 4.3, 40.89], [4.38, 4.3, 40.28], [1.54, 0.03, 40.29], [0.38, 4.31, 39.69], [2.0, 0.02, 38.32], [3.69, 0.03, 37.71], [0.84, 4.3, 37.72], [5.38, 2.88, 37.11], [1.3, 4.3, 35.75], [2.99, 4.3, 35.14], [0.14, 0.03, 35.14], [4.68, 4.31, 34.54], [0.6, 0.02, 33.18], [2.29, 0.03, 32.57], [5.14, 4.3, 32.57], [3.99, 2.88, 31.95], [0.07, 4.3, 30.68], [1.82, 4.22, 30.16], [4.61, 0.03, 29.99], [3.47, 4.31, 29.36], [5.35, 0.02, 28.14], [1.66, 0.02, 28.26], [4.45, 4.3, 27.17], [3.25, 2.86, 26.7]], "relaxed_positions_A": [[1.28, 3.2, 7.36], [5.66, 3.94, 7.99], [4.09, 4.57, 7.91], [2.75, 3.1, 8.53], [5.61, 1.12, 9.61], [0.09, 4.37, 9.74], [4.18, 5.61, 9.64], [1.35, 0.05, 9.97], [2.71, 4.44, 9.98], [2.79, 1.27, 9.71], [0.01, 2.7, 10.78], [1.56, 0.08, 11.77], [4.09, 0.01, 11.65], [2.87, 1.45, 11.8], [2.83, 4.28, 11.82], [4.12, 2.85, 11.9], [1.57, 2.84, 11.92], [5.64, 5.7, 12.82], [2.85, 4.12, 13.71], [2.85, 1.58, 13.71], [1.43, 2.85, 13.82], [4.28, 2.85, 13.82], [0.0, 1.58, 13.93], [5.7, 4.12, 13.93], [2.85, 0.0, 14.83], [4.43, 2.85, 15.73], [1.27, 2.85, 15.73], [0.0, 4.28, 15.84], [0.0, 1.43, 15.84], [1.27, 0.0, 15.94], [4.43, 0.0, 15.94], [2.85, 2.85, 16.84], [5.7, 1.27, 17.74], [5.7, 4.43, 17.74], [4.28, 0.0, 17.85], [1.43, 0.0, 17.85], [2.85, 4.43, 17.96], [2.85, 1.27, 17.96], [5.7, 2.85, 18.86], [1.58, 0.0, 19.76], [4.12, 0.0, 19.76], [2.85, 1.43, 19.87], [2.85, 4.28, 19.87], [4.12, 2.85, 19.98], [1.58, 2.85, 19.98], [5.7, 0.0, 20.89], [2.85, 4.12, 21.77], [2.85, 1.58, 21.78], [1.42, 2.85, 21.88], [4.28, 2.85, 21.87], [0.01, 1.59, 22.0], [0.01, 4.11, 22.0], [2.91, 5.7, 22.88], [4.39, 2.85, 23.82], [1.25, 2.86, 23.79], [5.64, 4.29, 23.93], [5.65, 1.42, 23.93], [1.38, 0.01, 24.09], [4.51, 0.01, 23.89], [2.8, 2.8, 24.86], [0.12, 4.32, 25.85], [1.26, 5.7, 25.87], [0.14, 1.39, 25.85], [4.5, 2.87, 48.65], [0.5, 2.87, 47.96], [3.55, 1.44, 47.92], [2.25, 0.02, 47.41], [3.96, 1.44, 46.01], [5.66, 1.44, 45.38], [2.79, 2.87, 45.44], [1.67, 1.44, 44.79], [3.42, 2.87, 43.48], [5.11, 2.87, 42.87], [2.26, 1.45, 42.87], [1.1, 0.03, 42.27], [2.72, 1.44, 40.91], [4.41, 1.45, 40.3], [1.56, 2.87, 40.3], [0.4, 1.45, 39.7], [2.02, 2.87, 38.33], [3.71, 2.87, 37.72], [0.86, 1.45, 37.73], [5.4, 0.03, 37.13], [1.32, 1.44, 35.76], [3.01, 1.45, 35.15], [0.16, 2.87, 35.16], [4.7, 1.45, 34.56], [0.62, 2.87, 33.19], [2.31, 2.87, 32.58], [5.16, 1.45, 32.59], [4.01, 0.02, 31.96], [0.09, 1.45, 30.7], [1.84, 1.52, 30.15], [4.66, 2.87, 29.98], [3.5, 1.44, 29.37], [5.45, 2.87, 28.19], [1.58, 2.87, 27.73], [4.51, 1.45, 27.23], [2.95, 0.01, 26.69], [4.5, 0.02, 48.65], [0.5, 0.02, 47.96], [3.55, 4.29, 47.92], [2.25, 2.87, 47.41], [3.96, 4.29, 46.01], [5.66, 4.29, 45.38], [2.79, 0.02, 45.44], [1.67, 4.29, 44.79], [3.42, 0.02, 43.48], [5.11, 0.02, 42.87], [2.26, 4.3, 42.87], [1.1, 2.88, 42.27], [2.72, 4.29, 40.91], [4.41, 4.3, 40.3], [1.56, 0.02, 40.3], [0.4, 4.3, 39.7], [2.02, 0.02, 38.33], [3.71, 0.02, 37.72], [0.86, 4.3, 37.73], [5.4, 2.88, 37.13], [1.32, 4.29, 35.76], [3.01, 4.3, 35.15], [0.16, 0.02, 35.16], [4.7, 4.3, 34.56], [0.62, 0.02, 33.19], [2.31, 0.02, 32.58], [5.16, 4.3, 32.59], [4.01, 2.87, 31.96], [0.09, 4.3, 30.7], [1.84, 4.22, 30.15], [4.63, 0.02, 30.01], [3.5, 4.29, 29.37], [5.37, 0.02, 28.17], [1.66, 0.02, 28.25], [4.48, 4.29, 27.22], [3.26, 2.86, 26.73]], "largest_force_eV_per_A": 0.076}, "notes_on_the_results": {"warnings": ["MgAl₂O₄'s bare levels, and so the dipole, are those of its partly filled plane, and may be far from a real surface's. So may the line-up, where the crystals hardly bond.", "The joined cell has rearranged, moving an atom of O in MgAl₂O₄ by 2.7 Å, and another search could end elsewhere.", "Alone, the slab of MgAl₂O₄ has rearranged, moving an atom of O by 2.8 Å, much as in the joined cell. Its bare levels are that slab's, and the work is measured against it."]}, "run_times": ["structure search with the learned potential PET-MAD and D3 (135 atoms): 257 s on 16 vCPUs (AMD EPYC).", "r²SCAN+rVV10 potentials and edges of a bulk crystal in our DFT code, 2 runs (4 to 14 atoms): 4 s each on 16 vCPUs (AMD EPYC).", "HSE06 band edges of a bulk crystal in our DFT code, 2 runs (4 to 14 atoms): 11 to 13 s each on 16 vCPUs (Intel Xeon).", "r²SCAN+rVV10 relaxation of a slab in our DFT code, 3 runs (63 to 135 atoms): 36 to 500 s each on 16 vCPUs (AMD EPYC, Intel Xeon).", "r²SCAN+rVV10 single point of a slab in our DFT code, 3 runs (63 to 135 atoms): 21 to 349 s each on 16 vCPUs (AMD EPYC, Intel Xeon)."]}